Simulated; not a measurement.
{"material": "amorphous Al₆₆Y₂₁Ta₁₃ oxide", "family": "silicate, aluminate and oxynitride glasses", "design": {"Al": 66, "Mg": 0, "Sr": 0, "La": 0, "Y": 21, "Sc": 0, "Ta": 13, "Ti": 0, "nitrogen": 0}, "nominal_atomic_percent": {"Al": 25.09, "Y": 7.99, "Ta": 4.94, "O": 61.98}, "method": "One small cell of this glass, which a learned potential quenched from the melt. r²SCAN in the DFT code relaxed the atoms without spin, in a cell whose volume the potential had set, and HSE06 was run on the result. A gap lies between a cell's highest filled and lowest empty levels at Γ, so tail and defect states count. The formation energy is from the elements' crystals and O₂ and N₂ molecules, with no correction. The quench is many orders of magnitude faster than any real melt's, and the glass has no hydrogen or pores, so a deposited film may be denser or lighter. This composition may crystallise or unmix when it is really melted.", "check_against_measurements": "None of these values has been checked against measurements.", "atoms_in_the_cell": {"Al": 20, "O": 49, "Ta": 4, "Y": 6}, "shows_crystalline_order": false, "formation_energy_ev_per_atom": -3.249, "r2scan_gap_ev": 4.032, "hse06_gap_ev": 5.175, "relaxation": {"converged": true, "steps": 8, "energy_change_ev": -0.115, "largest_force_left_ev_per_angstrom": 0.016}, "structure_from_the_learned_potential": {"cubic_cell_side_angstrom": 9.917, "positions_angstrom": {"Al": [[5.165, 7.804, 4.539], [6.605, 8.785, 6.576], [6.198, 0.85, 1.461], [8.958, 2.887, 6.385], [0.436, 7.934, 9.474], [7.658, 9.48, 3.815], [0.497, 4.902, 4.66], [1.481, 0.865, 0.113], [3.553, 8.758, 7.285], [3.598, 3.418, 8.875], [0.515, 7.089, 2.572], [3.509, 1.759, 6.085], [9.262, 5.209, 8.384], [1.855, 4.408, 7.175], [5.552, 6.853, 8.747], [7.71, 8.041, 1.096], [6.585, 3.783, 8.541], [3.48, 2.037, 1.642], [2.676, 8.971, 4.502], [5.107, 0.912, 8.645]], "O": [[6.454, 0.137, 7.846], [1.297, 7.161, 0.958], [2.394, 4.774, 8.832], [3.932, 6.101, 1.729], [7.317, 1.228, 0.107], [1.323, 8.142, 3.724], [7.398, 3.458, 5.32], [2.585, 0.812, 4.873], [5.224, 5.121, 8.948], [4.831, 8.727, 6.007], [9.741, 1.396, 9.649], [7.831, 2.531, 7.952], [0.112, 6.772, 8.204], [7.495, 2.192, 2.407], [8.737, 8.764, 9.706], [5.019, 1.667, 2.532], [6.352, 6.951, 0.5], [4.783, 0.35, 0.383], [2.555, 2.232, 9.847], [4.11, 7.892, 8.749], [8.392, 8.987, 6.96], [4.005, 8.467, 3.422], [4.188, 3.631, 0.784], [6.963, 9.305, 2.161], [8.753, 7.295, 2.241], [2.244, 8.388, 6.18], [3.793, 0.602, 7.472], [7.63, 5.006, 7.768], [0.125, 4.104, 7.242], [1.014, 5.435, 3.041], [9.57, 1.27, 6.898], [9.494, 4.36, 0.018], [1.66, 9.216, 9.27], [6.998, 3.927, 0.407], [5.793, 4.337, 2.92], [9.247, 6.121, 5.185], [2.607, 3.15, 2.758], [0.132, 2.779, 1.918], [6.682, 0.804, 4.63], [2.045, 5.099, 5.553], [2.912, 3.023, 7.135], [2.231, 0.563, 1.759], [6.949, 8.114, 4.776], [5.107, 6.098, 4.823], [5.189, 2.653, 8.461], [0.054, 3.196, 4.844], [9.305, 9.827, 4.171], [6.439, 7.201, 7.319], [4.606, 2.786, 5.036]], "Ta": [[8.409, 0.599, 8.251], [5.418, 5.042, 1.173], [8.572, 2.718, 0.777], [6.265, 2.525, 4.018]], "Y": [[0.833, 1.536, 3.616], [7.137, 5.746, 5.729], [3.617, 4.71, 4.009], [0.08, 8.125, 5.762], [3.347, 8.374, 1.073], [1.619, 4.472, 1.06]]}}, "structure_relaxed_by_dft": {"cubic_cell_side_angstrom": 9.917, "positions_angstrom": {"Al": [[5.172, 7.801, 4.554], [6.606, 8.774, 6.594], [6.211, 0.872, 1.457], [8.979, 2.877, 6.397], [0.445, 7.923, 9.477], [7.651, 9.476, 3.803], [0.495, 4.913, 4.676], [1.491, 0.871, 0.084], [3.542, 8.745, 7.301], [3.605, 3.453, 8.874], [0.526, 7.099, 2.586], [3.49, 1.752, 6.087], [9.252, 5.203, 8.371], [1.854, 4.42, 7.176], [5.568, 6.842, 8.748], [7.716, 8.028, 1.101], [6.583, 3.773, 8.558], [3.477, 2.014, 1.651], [2.693, 8.97, 4.516], [5.096, 0.914, 8.642]], "O": [[6.449, 0.146, 7.843], [1.314, 7.196, 0.975], [2.383, 4.789, 8.835], [3.954, 6.088, 1.805], [7.315, 1.238, 0.086], [1.332, 8.153, 3.741], [7.409, 3.465, 5.292], [2.566, 0.811, 4.873], [5.211, 5.117, 8.954], [4.831, 8.723, 6.024], [9.737, 1.384, 9.657], [7.837, 2.533, 7.932], [0.116, 6.759, 8.224], [7.5, 2.153, 2.394], [8.749, 8.751, 9.716], [5.015, 1.661, 2.532], [6.355, 6.945, 0.495], [4.791, 0.346, 0.378], [2.553, 2.255, 9.858], [4.125, 7.886, 8.762], [8.378, 8.99, 6.971], [4.016, 8.47, 3.431], [4.204, 3.641, 0.778], [6.961, 9.305, 2.145], [8.76, 7.286, 2.247], [2.245, 8.374, 6.185], [3.775, 0.595, 7.482], [7.611, 5.0, 7.772], [0.12, 4.123, 7.214], [1.043, 5.444, 3.054], [9.567, 1.249, 6.91], [9.495, 4.342, 9.915], [1.662, 9.213, 9.241], [7.001, 3.932, 0.421], [5.785, 4.296, 2.892], [9.256, 6.158, 5.182], [2.597, 3.142, 2.748], [0.108, 2.779, 1.914], [6.68, 0.826, 4.611], [2.05, 5.11, 5.556], [2.913, 3.033, 7.136], [2.231, 0.535, 1.729], [6.953, 8.124, 4.787], [5.123, 6.091, 4.825], [5.184, 2.652, 8.452], [0.066, 3.193, 4.845], [9.293, 9.832, 4.172], [6.442, 7.186, 7.315], [4.6, 2.776, 5.024]], "Ta": [[8.4, 0.583, 8.26], [5.415, 5.039, 1.176], [8.565, 2.714, 0.762], [6.249, 2.529, 4.019]], "Y": [[0.826, 1.545, 3.611], [7.153, 5.748, 5.728], [3.588, 4.774, 3.963], [0.078, 8.177, 5.751], [3.343, 8.388, 1.065], [1.579, 4.436, 1.068]]}}, "run_times": ["a learned potential's quench at 7 K/ps in LAMMPS, 4 melts to a run, 4 runs (399 to 400 atoms): 4,718 to 4,867 s each on 4 vCPUs (AMD EPYC).", "a learned potential's quench of 6 small cells in LAMMPS (79 atoms): 290 s on 4 vCPUs (AMD EPYC).", "r²SCAN relaxation, 6 runs (79 atoms): 18 to 55 s each on 16 vCPUs (AMD EPYC, Intel Xeon).", "r²SCAN single point, 6 runs (79 atoms): 7 to 10 s each on 16 vCPUs (AMD EPYC, Intel Xeon).", "HSE06 single point, 6 runs (79 atoms): 12 to 28 s each on 16 vCPUs (AMD EPYC, Intel Xeon)."]}